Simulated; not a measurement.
{"material": "Pnna BiNbO₄(010) on Pbam PbZrO₃(011)", "family": "junctions of semiconductors and insulators", "design": {"substrate": "PbZrO3", "film": "BiNbO4", "fit": 1}, "method": "One abrupt interface between two stoichiometric slabs in vacuum, at 0 K, with the film strained to the substrate. Indices are on the axes of each space group's standard setting. Each crystal was relaxed beforehand in r²SCAN+rVV10 in VASP. The learned potential PET-MAD ranked its faces and endings, and with D3 chose the arrangement, and but for magnetic metals and some other magnets set the film's thinning and inner displacements and each slab's far face, which DFT holds as they are. r²SCAN+rVV10 in our DFT code (PAW, 480 eV, dipole correction) relaxed up to 6 Å on each side of the interface, and the same atoms of each slab alone, for up to three pairs of endings. The values are those of the pair with the highest work of separation less the cost of its two cuts, which is the potential's less what the bare slabs gain in DFT. Band edges are those of the unstrained bulk crystals in HSE06, plus any spin–orbit shift, lined up by the atoms' potentials in each slab's middle, and followed to the interface along any field there. The spin–orbit shifts of PbZrO₃ and BiNbO₄ are HSE06's own, on that build. They're how far the whole zone's edges move, against the mean potential, when the coupling is turned on.", "check_against_measurements": {"summary": "The valence offsets were compared with published measurements on 103 pairs, whatever face was measured, and the conduction offsets on 40, many of them derived from measured gaps. They were 0.91 and 0.93 eV off (root mean square). Half of the valence offsets were within 0.38 eV, but 19 missed by over 1 eV, and the worst by 3.9 eV. Sorted afterwards, those with a face that is said to be made neutral by a partly filled plane, or with a warning of a field, did no better than predicting no change, and those with a gap of over 6 eV were about 1.2 eV off. The work and the dipole are unchecked. About a fifth of the library was added after this comparison: most of its magnets, ordered alloys and semimetals, every crystal of over 24 atoms, and those with Pr, Nd or a noble gas.", "properties": {"valence offset": {"bar": "missed, with a mean error in a change of 0.92 eV, against a bar of 0.35 and 1.76 for predicting no change", "least_change_taken_as_resolved": "0.95 eV"}, "conduction offset": {"bar": "missed, with a mean error in a change of 0.70 eV, against a bar of 0.35 and 1.42 for predicting no change", "least_change_taken_as_resolved": "0.95 eV"}}}, "warnings": ["Only those faces of PbZrO₃ that have small cells were tried, so it may have one of lower energy.", "Nothing tests how far the two crystals would react in time, or whether this interface could be grown. Other faces, endings or oxygen contents can give very different values."], "caution": "Some of these results are doubtful; see the notes after them.", "substrate": {"formula": "PbZrO3", "space_group": "Pbam", "lattice_lengths_A": [5.88, 11.804, 8.193], "face": "(011)", "cells_in_the_ending": 1, "outer_planes_before_relaxing": "O, O at 0.4 Å, Pb₂Zr₂O at 1.1 Å, O at 1.4 Å (the cut goes through a plane of O₂, and leaves it partly filled, with O)", "on_the_relaxed_bare_face": "each element's outermost atom lies at a depth of 0.0 Å for O, 0.8 Å for Pb and 1.5 Å for Zr", "hse06_gap_eV": 3.46, "r2scan_rvv10_gap_without_spin_orbit_coupling_eV": 3.12, "spin_orbit_coupling_included": true, "bare_ionisation_energy_eV": 6.68, "bare_electron_affinity_eV": 3.22}, "film": {"formula": "BiNbO4", "space_group": "Pnna", "lattice_lengths_A": [5.681, 11.672, 4.98], "face": "(010)", "cells_in_the_ending": 1, "outer_planes_before_relaxing": "Bi, O₂ at 1.2 Å, O₂ at 2.2 Å, Nb₂ at 2.9 Å (the cut goes through a plane of Bi₂, and leaves it partly filled, with Bi)", "on_the_relaxed_bare_face": "each element's outermost atom lies at a depth of 0.0 Å for Bi, 0.6 Å for O and 2.3 Å for Nb", "note": "The lattice lengths are the unstrained crystal's, and the bare levels the strained film's.", "hse06_gap_eV": 4.03, "r2scan_rvv10_gap_without_spin_orbit_coupling_eV": 3.42, "spin_orbit_coupling_included": true, "bare_ionisation_energy_eV": 5.7, "bare_electron_affinity_eV": 1.67}, "fit": "3 cells of BiNbO₄(010) on 1 of PbZrO₃(011), with [100] along [100], in 84.5 Å² and 264 atoms; the film is strained by +3.5% and −3.8% in the plane and +0.6% along its normal", "values": {"valence_offset_eV": -0.57, "conduction_offset_eV": -0.0, "work_of_separation_J_per_m2": 0.97, "shortest_distance_across_A": 2.12, "interface_dipole_eV": -1.56, "alignment": "between types I and II, as the two conduction edges are nearly level"}, "standard_errors": {}, "definitions": {"valence_offset_eV": "The film's valence edge less the substrate's.", "conduction_offset_eV": "The film's conduction edge less the substrate's.", "work_of_separation_J_per_m2": "The energy to part the interface into two relaxed slabs, with the film still strained.", "shortest_distance_across_A": "The shortest distance between an atom of the substrate and one of the film.", "interface_dipole_eV": "How far joining raises the film's levels against the substrate's, from where a common vacuum level puts them."}, "search": ["the learned potential PET-MAD, with D3's dispersion, relaxed 32 placings, and has a work of separation of 0.93 J/m² for this one", "PbZrO₃ ends, before relaxing and in one cell of its face, in O, O at 0.4 Å, Pb₂Zr₂O at 1.1 Å, O at 1.4 Å (the cut goes through a plane of O₂, and leaves it partly filled, with O)", "BiNbO₄ ends, before relaxing and in one cell of its face, in Bi, O₂ at 1.2 Å, O₂ at 2.2 Å, Nb₂ at 2.9 Å (the cut goes through a plane of Bi₂, and leaves it partly filled, with Bi)"], "other_endings": [], "bonding": "shortest distance across 2.12 Å (O–Zr, the film's atom first); contacts within 1.17 times their covalent radii and 0.7 Å of both atoms' shortest: O–Zr 3.6 per nm² at 2.12–2.42 Å, Bi–O 5.9 per nm² at 2.22–2.42 Å, O–Pb 2.4 per nm² at 2.35–2.47 Å", "structure": {"cell_A": [[5.88, 0.0, 0.0], [0.0, 14.369, 0.0], [0.0, 0.0, 57.6]], "symbols": "O O O Pb Zr Zr Pb O O O O O O Pb Zr Zr Pb O O O O O O Pb Zr Zr Pb O O O O O O Pb Zr Zr Pb O O O O O O Pb Zr Zr Pb O O O O O O Pb Zr Zr Pb O O O O O O Pb Zr Zr Pb O O O O O O Pb Zr Zr Pb O O O O O O Pb Zr Zr Pb O O O O O O Pb Zr Zr Pb O O O O O O Pb Zr Zr Pb O O O O O O Pb Zr Zr Pb O O O Bi O O O O Nb Nb O O O O Bi Bi O O O O Nb Nb O O O O Bi Bi O O O O Nb Nb O O O O Bi Bi O O O O Nb Nb O O O O Bi Bi O O O O Nb Nb O O O O Bi Bi O O O O Nb Nb O O O O Bi Bi O O O O Nb Nb O O O O Bi Bi O O O O Nb Nb O O O O Bi Bi O O O O Nb Nb O O O O Bi Bi O O O O Nb Nb O O O O Bi Bi O O O O Nb Nb O O O O Bi Bi O O O O Nb Nb O O O O Bi", "substrate_atoms": 120, "positions_from_the_learned_potential_A": [[1.96, 10.78, 6.88], [0.89, 3.33, 7.19], [4.57, 1.22, 8.29], [2.0, 8.69, 7.62], [1.45, 4.72, 8.44], [1.52, 11.81, 8.44], [0.79, 1.23, 7.62], [4.01, 8.55, 8.53], [3.12, 5.75, 8.49], [0.09, 5.98, 9.03], [2.85, 13.03, 9.19], [5.7, 12.73, 8.87], [1.38, 10.15, 9.57], [4.3, 3.12, 9.8], [4.31, 6.91, 9.72], [4.43, 14.15, 9.74], [4.56, 10.31, 9.99], [1.88, 3.51, 9.98], [0.41, 0.81, 10.38], [3.37, 1.28, 10.82], [2.67, 7.77, 10.92], [5.53, 8.26, 10.94], [4.08, 5.46, 11.34], [1.14, 13.05, 11.61], [1.47, 9.3, 11.54], [1.48, 2.12, 11.5], [1.73, 5.79, 11.65], [4.64, 13.19, 11.7], [0.06, 10.75, 12.14], [3.02, 10.55, 12.16], [5.81, 3.18, 12.38], [2.87, 3.15, 12.78], [1.62, 0.63, 12.98], [4.65, 8.09, 13.17], [4.36, 11.72, 13.19], [4.46, 4.53, 13.2], [4.13, 0.97, 13.21], [1.18, 8.43, 13.41], [2.76, 5.79, 13.75], [5.7, 6.01, 13.9], [0.18, 12.67, 14.18], [3.12, 12.9, 14.33], [4.7, 10.26, 14.67], [1.75, 3.35, 14.87], [1.42, 14.15, 14.88], [1.52, 6.97, 14.89], [1.23, 10.59, 14.91], [4.26, 3.68, 15.1], [2.94, 1.21, 15.4], [0.0, 1.1, 15.57], [2.94, 8.07, 15.87], [0.0, 7.95, 16.04], [1.32, 5.48, 16.35], [4.17, 12.94, 16.54], [4.46, 2.2, 16.56], [4.36, 9.38, 16.56], [4.69, 5.82, 16.58], [1.76, 13.28, 16.77], [0.18, 10.64, 17.11], [3.12, 10.86, 17.27], [2.76, 3.15, 17.54], [5.7, 3.38, 17.7], [4.12, 0.73, 18.04], [1.19, 8.2, 18.23], [1.52, 4.63, 18.25], [1.42, 11.82, 18.25], [1.71, 1.07, 18.27], [4.56, 8.53, 18.47], [0.0, 6.06, 18.77], [2.94, 5.94, 18.94], [0.0, 12.92, 19.24], [2.94, 12.8, 19.41], [1.62, 10.33, 19.71], [4.65, 3.42, 19.9], [4.36, 7.05, 19.92], [4.46, 14.23, 19.93], [4.13, 10.66, 19.94], [1.18, 3.76, 20.14], [2.76, 1.12, 20.48], [5.7, 1.34, 20.63], [0.18, 8.0, 20.91], [3.12, 8.23, 21.06], [4.7, 5.58, 21.4], [1.75, 13.05, 21.6], [1.42, 9.48, 21.61], [1.52, 2.3, 21.62], [1.23, 5.92, 21.64], [4.31, 13.4, 21.82], [2.94, 10.94, 22.09], [0.02, 10.8, 22.36], [2.97, 3.4, 22.58], [0.05, 3.35, 22.74], [1.29, 0.98, 23.24], [4.22, 8.12, 23.18], [4.43, 11.93, 23.32], [4.39, 4.65, 23.33], [4.72, 0.95, 23.42], [1.72, 8.6, 23.48], [0.18, 5.99, 23.8], [3.15, 6.22, 23.94], [2.74, 12.97, 24.04], [5.69, 13.18, 24.31], [3.99, 10.53, 24.83], [1.19, 3.32, 24.88], [1.53, 14.23, 25.04], [1.38, 7.14, 24.97], [1.54, 10.76, 24.77], [4.74, 3.73, 25.23], [0.13, 1.35, 25.86], [2.99, 1.06, 25.96], [5.5, 7.92, 25.81], [2.42, 8.62, 26.19], [1.97, 5.78, 26.32], [5.17, 12.42, 27.51], [4.39, 2.09, 26.99], [4.32, 9.37, 26.45], [4.23, 5.59, 26.73], [1.33, 13.15, 26.77], [0.11, 10.51, 26.69], [3.27, 3.61, 27.48], [4.51, 2.88, 50.72], [5.51, 6.05, 49.99], [2.73, 2.05, 50.1], [0.99, 3.9, 48.92], [4.11, 3.86, 48.92], [2.25, 2.74, 48.35], [5.33, 5.24, 48.24], [1.07, 6.26, 47.59], [3.98, 1.51, 47.59], [5.62, 4.33, 46.47], [2.69, 3.54, 46.57], [4.61, 2.82, 45.35], [1.65, 4.98, 45.36], [0.65, 3.5, 44.19], [3.59, 4.3, 44.19], [5.2, 1.54, 43.1], [2.26, 6.26, 43.07], [4.0, 5.11, 42.42], [1.06, 2.72, 42.41], [5.2, 3.87, 41.76], [2.26, 3.94, 41.74], [0.65, 1.9, 40.65], [3.6, 5.9, 40.64], [4.6, 2.59, 39.48], [1.67, 5.21, 39.48], [5.62, 5.91, 38.31], [2.67, 1.9, 38.32], [1.06, 3.93, 37.2], [4.0, 3.87, 37.23], [2.27, 2.69, 36.54], [5.21, 5.09, 36.55], [1.06, 6.26, 35.86], [4.01, 1.54, 35.88], [5.61, 4.3, 34.77], [2.68, 3.52, 34.78], [4.61, 2.82, 33.6], [1.65, 4.98, 33.61], [0.69, 3.36, 32.48], [3.63, 4.35, 32.48], [4.9, 1.72, 31.24], [2.06, 6.14, 31.45], [3.86, 5.2, 30.67], [0.8, 2.68, 30.6], [5.28, 4.21, 30.13], [2.2, 3.85, 30.19], [0.3, 2.29, 28.69], [3.25, 5.88, 28.97], [1.45, 4.86, 28.27], [4.51, 12.46, 50.72], [5.51, 1.26, 49.99], [2.73, 11.63, 50.1], [0.99, 13.48, 48.92], [4.11, 13.44, 48.92], [2.25, 12.31, 48.35], [5.33, 0.45, 48.24], [1.07, 1.47, 47.59], [3.98, 11.09, 47.59], [5.62, 13.91, 46.47], [2.69, 13.12, 46.57], [4.61, 12.4, 45.35], [1.65, 0.19, 45.36], [0.65, 13.08, 44.19], [3.59, 13.88, 44.19], [5.2, 11.12, 43.1], [2.26, 1.47, 43.07], [4.0, 0.32, 42.42], [1.06, 12.3, 42.41], [5.2, 13.45, 41.76], [2.26, 13.51, 41.74], [0.65, 11.48, 40.65], [3.6, 1.11, 40.64], [4.6, 12.17, 39.48], [1.67, 0.42, 39.48], [5.62, 1.12, 38.31], [2.67, 11.48, 38.32], [1.06, 13.51, 37.2], [4.0, 13.45, 37.23], [2.27, 12.27, 36.54], [5.21, 0.3, 36.55], [1.06, 1.47, 35.86], [4.01, 11.12, 35.88], [5.61, 13.88, 34.77], [2.68, 13.1, 34.78], [4.61, 12.4, 33.6], [1.65, 0.19, 33.61], [0.65, 13.06, 32.47], [3.63, 13.91, 32.37], [4.95, 11.38, 31.15], [1.98, 1.25, 30.86], [4.0, 0.25, 30.57], [1.02, 12.21, 30.67], [5.51, 13.73, 29.91], [2.44, 13.31, 29.89], [0.68, 11.34, 29.03], [3.74, 0.95, 28.66], [1.64, 0.43, 28.32], [4.51, 7.67, 50.72], [5.51, 10.84, 49.99], [2.73, 6.84, 50.1], [0.99, 8.69, 48.92], [4.11, 8.65, 48.92], [2.25, 7.52, 48.35], [5.33, 10.03, 48.24], [1.07, 11.05, 47.59], [3.98, 6.3, 47.59], [5.62, 9.12, 46.47], [2.69, 8.33, 46.57], [4.61, 7.61, 45.35], [1.65, 9.77, 45.36], [0.65, 8.29, 44.19], [3.59, 9.09, 44.19], [5.2, 6.33, 43.1], [2.26, 11.05, 43.07], [4.0, 9.9, 42.42], [1.06, 7.51, 42.41], [5.2, 8.66, 41.76], [2.26, 8.72, 41.74], [0.65, 6.69, 40.65], [3.6, 10.69, 40.64], [4.6, 7.38, 39.48], [1.67, 10.0, 39.48], [5.62, 10.7, 38.31], [2.67, 6.69, 38.32], [1.06, 8.72, 37.2], [4.0, 8.66, 37.23], [2.27, 7.48, 36.54], [5.21, 9.88, 36.55], [1.06, 11.05, 35.86], [4.01, 6.33, 35.88], [5.61, 9.09, 34.77], [2.68, 8.31, 34.78], [4.61, 7.61, 33.6], [1.65, 9.77, 33.61], [0.66, 8.27, 32.54], [3.73, 9.19, 32.43], [4.97, 6.59, 31.35], [2.2, 11.01, 31.35], [3.95, 9.86, 30.63], [0.89, 7.38, 30.74], [5.38, 8.91, 30.08], [2.28, 8.66, 30.26], [0.62, 6.83, 28.96], [3.55, 10.07, 28.36], [1.43, 9.34, 28.24]], "relaxed_positions_A": [[1.96, 10.78, 6.88], [0.89, 3.33, 7.19], [4.57, 1.22, 8.29], [2.0, 8.69, 7.62], [1.45, 4.72, 8.44], [1.52, 11.81, 8.44], [0.79, 1.23, 7.62], [4.01, 8.55, 8.53], [3.12, 5.75, 8.49], [0.09, 5.98, 9.03], [2.85, 13.03, 9.19], [5.7, 12.73, 8.87], [1.38, 10.15, 9.57], [4.3, 3.12, 9.8], [4.31, 6.91, 9.72], [4.43, 14.15, 9.74], [4.56, 10.31, 9.99], [1.88, 3.51, 9.98], [0.41, 0.81, 10.38], [3.37, 1.28, 10.82], [2.67, 7.77, 10.92], [5.53, 8.26, 10.94], [4.08, 5.46, 11.34], [1.14, 13.05, 11.61], [1.47, 9.3, 11.54], [1.48, 2.12, 11.5], [1.73, 5.79, 11.65], [4.64, 13.19, 11.7], [0.06, 10.75, 12.14], [3.02, 10.55, 12.16], [5.81, 3.18, 12.38], [2.87, 3.15, 12.78], [1.62, 0.63, 12.98], [4.65, 8.09, 13.17], [4.36, 11.72, 13.19], [4.46, 4.53, 13.2], [4.13, 0.97, 13.21], [1.18, 8.43, 13.41], [2.76, 5.79, 13.75], [5.7, 6.01, 13.9], [0.18, 12.67, 14.18], [3.12, 12.9, 14.33], [4.7, 10.26, 14.67], [1.75, 3.35, 14.87], [1.42, 14.15, 14.88], [1.52, 6.97, 14.89], [1.23, 10.59, 14.91], [4.26, 3.68, 15.1], [2.94, 1.21, 15.4], [0.0, 1.1, 15.57], [2.94, 8.07, 15.87], [0.0, 7.95, 16.04], [1.32, 5.48, 16.35], [4.17, 12.94, 16.54], [4.46, 2.2, 16.56], [4.36, 9.38, 16.56], [4.69, 5.82, 16.58], [1.76, 13.28, 16.77], [0.18, 10.64, 17.11], [3.12, 10.86, 17.27], [2.76, 3.15, 17.54], [5.7, 3.38, 17.7], [4.12, 0.73, 18.04], [1.19, 8.2, 18.23], [1.52, 4.63, 18.25], [1.42, 11.82, 18.25], [1.71, 1.07, 18.27], [4.56, 8.53, 18.47], [0.0, 6.06, 18.77], [2.94, 5.94, 18.94], [0.0, 12.92, 19.24], [2.94, 12.8, 19.41], [1.62, 10.33, 19.71], [4.65, 3.42, 19.9], [4.36, 7.05, 19.92], [4.46, 14.23, 19.93], [4.13, 10.66, 19.94], [1.18, 3.76, 20.14], [2.76, 1.12, 20.48], [5.7, 1.34, 20.63], [0.18, 8.0, 20.91], [3.12, 8.23, 21.06], [4.7, 5.58, 21.4], [1.75, 13.05, 21.6], [1.42, 9.48, 21.61], [1.52, 2.3, 21.62], [1.23, 5.92, 21.64], [4.3, 13.41, 21.83], [2.94, 10.95, 22.09], [0.02, 10.8, 22.37], [2.95, 3.41, 22.59], [0.04, 3.35, 22.74], [1.28, 0.99, 23.25], [4.22, 8.14, 23.18], [4.43, 11.94, 23.32], [4.38, 4.66, 23.33], [4.72, 0.97, 23.41], [1.73, 8.61, 23.48], [0.18, 5.99, 23.81], [3.15, 6.24, 23.95], [2.74, 12.98, 24.06], [5.69, 13.19, 24.32], [3.99, 10.54, 24.84], [1.17, 3.34, 24.87], [1.52, 14.23, 25.04], [1.39, 7.15, 24.97], [1.54, 10.76, 24.76], [4.73, 3.75, 25.23], [0.08, 1.35, 25.83], [2.93, 1.05, 26.1], [5.51, 7.95, 25.81], [2.43, 8.64, 26.16], [1.96, 5.81, 26.34], [5.15, 12.44, 27.53], [4.41, 2.1, 27.03], [4.32, 9.39, 26.45], [4.23, 5.62, 26.73], [1.29, 13.15, 26.76], [0.1, 10.54, 26.7], [3.3, 3.63, 27.5], [4.5, 2.87, 50.74], [5.51, 6.04, 50.0], [2.72, 2.03, 50.12], [0.99, 3.89, 48.93], [4.1, 3.85, 48.93], [2.25, 2.72, 48.37], [5.32, 5.23, 48.26], [1.07, 6.25, 47.6], [3.97, 1.5, 47.61], [5.61, 4.32, 46.48], [2.68, 3.53, 46.58], [4.61, 2.81, 45.36], [1.65, 4.97, 45.37], [0.65, 3.49, 44.21], [3.58, 4.28, 44.2], [5.2, 1.52, 43.11], [2.25, 6.25, 43.09], [3.99, 5.1, 42.44], [1.05, 2.7, 42.43], [5.19, 3.85, 41.77], [2.26, 3.92, 41.75], [0.64, 1.88, 40.66], [3.59, 5.88, 40.65], [4.59, 2.58, 39.49], [1.66, 5.2, 39.5], [5.62, 5.9, 38.33], [2.67, 1.89, 38.33], [1.06, 3.92, 37.22], [4.0, 3.86, 37.24], [2.26, 2.68, 36.55], [5.2, 5.07, 36.56], [1.06, 6.25, 35.88], [4.0, 1.53, 35.9], [5.61, 4.29, 34.78], [2.68, 3.5, 34.79], [4.61, 2.81, 33.62], [1.65, 4.97, 33.63], [0.68, 3.34, 32.51], [3.6, 4.32, 32.49], [4.91, 1.69, 31.26], [2.08, 6.17, 31.48], [3.85, 5.18, 30.68], [0.77, 2.66, 30.62], [5.27, 4.18, 30.14], [2.17, 3.85, 30.21], [0.29, 2.28, 28.69], [3.25, 5.88, 28.98], [1.46, 4.83, 28.27], [4.5, 12.45, 50.74], [5.51, 1.25, 50.0], [2.72, 11.61, 50.12], [0.99, 13.47, 48.93], [4.1, 13.43, 48.93], [2.25, 12.3, 48.37], [5.32, 0.44, 48.26], [1.07, 1.46, 47.6], [3.97, 11.08, 47.61], [5.61, 13.9, 46.48], [2.68, 13.11, 46.58], [4.61, 12.39, 45.36], [1.65, 0.18, 45.37], [0.65, 13.07, 44.21], [3.58, 13.86, 44.2], [5.2, 11.1, 43.11], [2.25, 1.46, 43.09], [3.99, 0.31, 42.44], [1.05, 12.28, 42.43], [5.19, 13.43, 41.77], [2.26, 13.5, 41.75], [0.64, 11.46, 40.66], [3.59, 1.09, 40.65], [4.59, 12.16, 39.49], [1.66, 0.41, 39.5], [5.62, 1.11, 38.33], [2.67, 11.47, 38.33], [1.06, 13.5, 37.22], [4.0, 13.44, 37.24], [2.26, 12.26, 36.55], [5.2, 0.28, 36.56], [1.06, 1.46, 35.88], [4.0, 11.11, 35.9], [5.61, 13.86, 34.78], [2.68, 13.08, 34.79], [4.61, 12.39, 33.62], [1.65, 0.18, 33.63], [0.64, 13.04, 32.49], [3.6, 13.9, 32.39], [4.95, 11.35, 31.18], [1.97, 1.25, 30.87], [3.99, 0.22, 30.58], [1.02, 12.21, 30.68], [5.48, 13.7, 29.92], [2.43, 13.31, 29.9], [0.68, 11.33, 29.05], [3.76, 0.97, 28.7], [1.67, 0.44, 28.27], [4.5, 7.66, 50.74], [5.51, 10.83, 50.0], [2.72, 6.82, 50.12], [0.99, 8.68, 48.93], [4.1, 8.64, 48.93], [2.25, 7.51, 48.37], [5.32, 10.02, 48.26], [1.07, 11.04, 47.6], [3.97, 6.29, 47.61], [5.61, 9.11, 46.48], [2.68, 8.32, 46.58], [4.61, 7.6, 45.36], [1.65, 9.76, 45.37], [0.65, 8.28, 44.21], [3.58, 9.07, 44.2], [5.2, 6.31, 43.11], [2.25, 11.04, 43.09], [3.99, 9.89, 42.44], [1.05, 7.49, 42.43], [5.19, 8.64, 41.77], [2.26, 8.71, 41.75], [0.64, 6.67, 40.66], [3.59, 10.67, 40.65], [4.59, 7.37, 39.49], [1.66, 9.99, 39.5], [5.62, 10.69, 38.33], [2.67, 6.68, 38.33], [1.06, 8.71, 37.22], [4.0, 8.65, 37.24], [2.26, 7.47, 36.55], [5.2, 9.86, 36.56], [1.06, 11.04, 35.88], [4.0, 6.32, 35.9], [5.61, 9.08, 34.78], [2.68, 8.29, 34.79], [4.61, 7.6, 33.62], [1.65, 9.76, 33.63], [0.64, 8.25, 32.57], [3.71, 9.16, 32.44], [4.96, 6.56, 31.39], [2.21, 11.03, 31.38], [3.93, 9.85, 30.64], [0.88, 7.36, 30.76], [5.35, 8.88, 30.09], [2.23, 8.68, 30.26], [0.6, 6.77, 29.0], [3.54, 10.07, 28.37], [1.42, 9.35, 28.24]], "largest_force_eV_per_A": 0.024}, "notes_on_the_results": {"warnings": ["PbZrO₃'s bare levels, and so the dipole, are those of its partly filled plane, and may be far from a real surface's. So may the line-up, where the crystals hardly bond.", "BiNbO₄'s bare levels, and so the dipole, are those of its partly filled plane, and may be far from a real surface's. So may the line-up, where the crystals hardly bond.", "The joined cell has rearranged, moving an atom of Pb in PbZrO₃ by 1.2 Å, and another search could end elsewhere.", "The comparison with measurements had no search of the whole zone, and took every spin–orbit shift from r²SCAN, so it doesn't test how the edges of PbZrO₃ and BiNbO₄ are found here."]}, "run_times": ["structure search with the learned potential PET-MAD and D3 (264 atoms): 980 s on 16 vCPUs (AMD EPYC).", "r²SCAN+rVV10 potentials and edges of a bulk crystal in our DFT code, 2 runs (24 to 40 atoms): 6 to 16 s each on 16 vCPUs (AMD EPYC, Intel Xeon).", "HSE06 band edges of a bulk crystal in our DFT code, 2 runs (24 to 40 atoms): 8 to 50 s each on 60 vCPUs (AMD EPYC).", "r²SCAN+rVV10 relaxation of a slab in our DFT code (264 atoms): 787 s on 60 vCPUs (Intel Xeon).", "r²SCAN+rVV10 single point of a slab in our DFT code (264 atoms): 283 s on 60 vCPUs (Intel Xeon).", "r²SCAN+rVV10 relaxation of a slab in our DFT code, 2 runs (120 to 144 atoms): 130 to 175 s each on 16 vCPUs (AMD EPYC).", "r²SCAN+rVV10 single point of a slab in our DFT code, 2 runs (120 to 144 atoms): 75 to 165 s each on 16 vCPUs (AMD EPYC).", "HSE06 band edges of PbZrO₃, at listed points and over the zone, in our DFT code (40 atoms): 43 s on 16 vCPUs (AMD EPYC).", "HSE06 band edges of PbZrO₃ over the zone, without and with spin–orbit coupling, each started from r²SCAN, in our DFT code (40 atoms): 4,002 s on 16 vCPUs (Intel Xeon).", "HSE06 band edges of BiNbO₄, at listed points and over the zone, in our DFT code (24 atoms): 23 s on 16 vCPUs (Intel Xeon).", "HSE06 band edges of BiNbO₄ over the zone, without and with spin–orbit coupling, each started from r²SCAN, in our DFT code (24 atoms): 399 s on 16 vCPUs (Intel Xeon)."]}